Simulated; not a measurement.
{"film": "amorphous In–Ga–Zn oxide (In:Ga:Zn = 3:2:1)", "defect": "one H in an oxygen vacancy", "series": "Single H atoms in oxygen vacancies in amorphous In–Ga–Zn oxide (In:Ga:Zn = 3:2:1), from site to site", "method": "Plane-wave PAW DFT in our DFT code, at the one k-point (¼, ¼, ¼) and at the film's own fixed lattice. r²SCAN found the structures, with the middle of a smooth cutoff at 330 eV in the searches and then at 540 eV. HSE06, DD-PBE0 and HISS are single points at those structures, at 510 eV. DD-PBE0 has 1/ε∞ = 0.267 of exact exchange, by the film's calculated ε∞, and HISS is a double range-separated hybrid. An even number of electrons was relaxed without spin, and then tested for a lower magnetic state in r²SCAN, but in the hybrids only at saddles with a narrow gap. \"HSE06, relaxed\" is no single point, but has each structure converged again in HSE06. At each charge DFT relaxed starting structures about the site, and for a full shell that stayed there a learned potential proposed more. The lowest form at the site was taken, which needn't be the lowest in the cell. Where hops were searched, it then settled, step by step, into any lower minimum that it reaches with its electrons kept, either over less than 0.2 eV or, if that minimum is no hop away, by a way no higher than its lowest hop. Values are for the settled form unless they say otherwise. Only forms with the H on metal were searched, and a hydroxyl beside trapped electrons may lie lower. Further electrons count as the defect's if a metal within 4.2 Å of the H has a good share of them, so their trap may be a new bond beside it. Some starts at −1 moved metals or an O by 1 to 3 Å to make room for one, and how fast such a form arises is unknown. The learned potential followed up only the first round of those starts, and only where that gave a new or lower form. A hop moves an O or H by over 1.5 Å to another site, or changes what an H is bonded to. It keeps any trapped electrons at every minimum and saddle on its way, and in r²SCAN has a barrier back of at least 0.15 eV. Its barrier is r²SCAN's highest saddle over the start, with no zero-point energy or correction for images. Where it has several, those within 0.1 eV of that one were tested too, and some lower ones, as where its prefactor is large. Its rate adds the waiting time over any of them that lengthens the wait by a quarter or more in some method. An untested one may still be the slowest. A rate is along that one way, and counts no time in any minimum but the start. A hop's end may fall further. A single hop may be undone, so these aren't the activation energies of diffusion. Climbing-image nudged elastic bands (NEBs) ran towards the likeliest neighbouring minima. A saddle was sought at each hump, and any that converged was relaxed down both sides, until saddles, or NEBs with no hump, joined the two ends, or a few rounds had run. The lowest hops found are given, with each sort of end in turn. Rates are from harmonic transition-state theory with quantum modes and no thermal expansion, times Skodje and Truhlar's tunnelling factor for a parabolic barrier. A prefactor is one saddle's rate divided by exp(−barrier/kT), so it includes the zero-point energy, which the barrier leaves out. Every method's rate has r²SCAN's prefactor, in which any other mode within 15 cm⁻¹ of zero counts as 15. The modes are the whole cell's, at the lower cutoff. Structures and charges are r²SCAN's. In, Ga and Zn count as bonded to O within 2.65, 2.35 and 2.5 Å, and to H within 2.45, 2.2 and 2.25. A bond to O is broken or made if it passes that by 0.15 Å on both sides. Coordinates are in Å from the O, the vacant site, the H or the middle of two H.", "film's_making": "The film is modelled by 8 cubic, periodic and stoichiometric cells of 174 atoms, with no surface and no hydrogen of their own. A learned potential cooled each from a melt, at 10 K/ps from 1,900 to 700 K, at no pressure. r²SCAN relaxed the cells to zero pressure, though a cube keeps a shear stress of about 1 GPa, and aged them: it put a vacancy (neutral, and +2) or a proton at each O, or a hydride beside each metal atom, relaxed, undid that and relaxed again, and kept any form that was over 0.04 eV lower with no O–O or metal–metal bond. A wider search can still find lower ones. A sputtered or ALD film isn't made so, and its structure may differ.", "known_errors": "At 34 sites r²SCAN's search was repeated with twice the effort and another seed. Of their 50 lowest barriers, 37 stayed within 0.05 eV. The rest moved by a median of 24%, and three several-fold, mostly as the defect began in another form. At the full cutoff and with opposite finite differences, 12 hops' r²SCAN prefactors moved by 0.08 of a decade (root mean square; 20%), but the harmonic approximation itself wasn't tested. Converged again in cells eight times as large, in r²SCAN at the lower cutoff, 61 barriers moved by 0.10 eV (root mean square; 12% of their mean), and most where the defect rearranges the film widely. Nine more had saddles whose filled level lay over r²SCAN's conduction edge or within 0.3 eV of it, and at least four of those ionised. Even with their electrons kept at the defect, the nine fell by 25% on average (17% in HSE06 at those structures), and two by over 75%. At the same structures, 31 r²SCAN barriers differed in VASP by 0.05 eV (root mean square; 6%). Against the RPA at the same structures, 36 barriers of defects with H were on average 12% lower in r²SCAN, and 7 to 8% in HSE06 and DD-PBE0, while HISS's scattered by 12%. For 24 of bare vacancies, the root mean square difference was 5% in HSE06 and DD-PBE0, 10% in r²SCAN and 14% in HISS.", "lab_check": "We found no measured barrier or rate that is known to be this defect's, so these values are unchecked. Models of films' anneals and transistors' drift that were built on like calculations have missed their tests against measurements.", "cell": {"atoms": "In36 Ga24 Zn12 O102", "side_Å": 12.99, "film's_density_g/cm³": 6.15}, "site": "cell 3, site 129 (InGaZn2), an O that was chosen at random, apart from its cell's others", "charges": [{"charge": "+1", "start": {"vacant_O_site_in_the_perfect_film": {"its_metals_(and_how_many_O_each_has)": "Ga at 1.83 Å (4 O), Zn at 1.94 Å (4 O), Zn at 2.14 Å (4 O), In at 2.29 Å (6 O)", "Bader_charge_e": -1.28, "electron's_potential_energy_over_the_mean_at_O_eV": -0.24}, "hydrogen_is": "H on metal", "hydrogen": [{"nearest_O_Å": 2.534, "its_metals": "Ga at 1.60 Å (3 O), Zn at 1.62 Å (3 O)", "Bader_charge_e": -0.42}]}, "search": "51 relaxations at neighbouring places, 49 NEBs and 59 saddles", "hops": [{"hop": "the O about the H rearrange", "saddles_on_the_way": 3, "at_the_highest": "a rearrangement on the way", "H_moves_Å": [0.71], "film's_change": {"furthest_move": "O by 1.57 Å", "move_over_0.5_Å": "1 O, 3 Zn, 1 Ga and 1 In", "bonds_broken": "2 In–O, 2 Ga–O and 2 Zn–O", "bonds_made": "2 In–O, 1 Ga–O and 2 Zn–O"}, "saddle": {"its_unstable_mode_moves_most": "Ga", "hydrogen": [{"nearest_O_Å": 2.311, "its_metals": "Ga at 1.59 Å (2 O), Zn at 1.64 Å (3 O)", "Bader_charge_e": -0.39}], "moving_O's_metals": "Ga at 1.86 Å (4 O), In at 2.22 Å (6 O), In at 2.27 Å (5 O)", "atoms_within_3.5_Å_of_the_moving_O_xyz": "O 0.00 0.00 0.00; Ga 1.52 0.53 -0.92; In -0.28 -1.26 1.80; In -1.49 1.52 0.77; Ga -1.55 -1.16 -1.53; O -2.12 -0.17 1.81; O -0.06 -1.89 -2.23; H -2.16 0.24 -1.96; O 0.84 1.52 -2.39; O -1.32 2.64 -1.05; Zn -1.16 1.39 -2.56; O -0.06 -3.09 0.81; O 2.62 1.89 -0.08; O -0.17 2.63 1.89; O -2.74 -1.72 -0.26; O 2.83 -0.55 -1.62", "imaginary_wavenumber_cm⁻¹": 126}, "end": {"hydrogen_is": "H on metal", "hydrogen": [{"nearest_O_Å": 2.643, "its_metals": "Ga at 1.56 Å (3 O), Zn at 1.76 Å (5 O)", "Bader_charge_e": -0.41}]}, "end_over_the_start_eV": {"r²SCAN": 0.04, "HSE06": 0.07, "DD-PBE0": 0.07, "HISS": 0.1, "HSE06, relaxed": 0.05}, "barrier_eV": {"r²SCAN": 0.24, "HSE06": 0.26, "DD-PBE0": 0.27, "HISS": 0.31, "HSE06, relaxed": 0.26}, "barrier's_range_across_methods": {"eV": 0.07, "percent_of_their_mean": 27}, "zero-point_change_eV": -0.01, "other_saddles_that_slow_it": [{"over_r²SCAN's_highest_eV": {"r²SCAN": -0.02, "HSE06": 0.01, "DD-PBE0": 0.01, "HISS": 0.04}, "imaginary_wavenumber_cm⁻¹": 85, "zero-point_change_eV": -0.03, "prefactor_THz": {"100 °C": 3.3, "250 °C": 2.8, "400 °C": 2.6}}], "rates": {"100 °C": {"prefactor_THz": 2.8, "log10_of_the_rate_per_second": {"r²SCAN": 9.1, "HSE06": 8.6, "DD-PBE0": 8.5, "HISS": 7.7, "HSE06, relaxed": 8.6}, "range_in_decades": 1.4, "H's_rate_over_D's": 1.1}, "250 °C": {"prefactor_THz": 2.6, "log10_of_the_rate_per_second": {"r²SCAN": 9.9, "HSE06": 9.6, "DD-PBE0": 9.5, "HISS": 8.9, "HSE06, relaxed": 9.6}, "range_in_decades": 1.0, "H's_rate_over_D's": 1.0}, "400 °C": {"prefactor_THz": 2.6, "log10_of_the_rate_per_second": {"r²SCAN": 10.4, "HSE06": 10.1, "DD-PBE0": 10.1, "HISS": 9.6, "HSE06, relaxed": 10.1}, "range_in_decades": 0.8, "H's_rate_over_D's": 1.0}}, "notes": ["Its rates, and H's over D's (in r²SCAN), count the other saddle given too, while the barrier and the prefactor beside them are those of r²SCAN's highest alone. A height over it is from single points at both saddles, as the search left them, with spin tested only at a narrow gap. Relaxed HSE06 takes HSE06's."]}, {"hop": "from H on metal to a hydroxyl", "saddles_on_the_way": 2, "H_moves_Å": [1.57], "film's_change": {"furthest_move": "Ga by 0.86 Å", "move_over_0.5_Å": "1 Ga", "bonds_broken": "1 Ga–O", "bonds_made": "1 Ga–O"}, "saddle": {"its_unstable_mode_moves_most": "H", "hydrogen": [{"nearest_O_Å": 1.469, "its_metals": "Zn at 1.78 Å (3 O), Ga at 1.89 Å (3 O)", "Bader_charge_e": -0.02}], "atoms_within_3.5_Å_of_the_moving_H_xyz": "H 0.00 0.00 0.00; O -1.24 0.19 -0.76; Zn 1.34 1.17 -0.07; Ga 1.14 -1.01 1.12; Zn -2.48 0.28 0.73; O 0.24 -2.24 -1.47; O 0.98 1.88 -1.83; O -0.16 -1.74 2.26; In -0.92 -0.99 -2.59; In -1.41 2.12 -1.68; O 1.20 2.50 1.40; O 2.38 -2.02 0.23; O -2.27 2.00 1.51; O 2.52 -0.14 2.42", "imaginary_wavenumber_cm⁻¹": 1071}, "end": {"hydrogen_is": "a hydroxyl", "hydrogen": [{"nearest_O_Å": 0.989, "next_O_Å": 2.56, "between_those_O_Å": 2.93, "nearest_O's_metals": "Zn at 2.03 Å (3 O), In at 2.20 Å (6 O), In at 2.30 Å (5 O)", "Bader_charge_e": 0.53}], "trapped_electrons": {"of_the_highest_filled_level": "Ga with 3 O has 19% (and gains 0.71 e), Zn with 3 O has 16% (and gains 0.44 e)", "closest_of_those_metals": "Ga–Zn at 2.38 Å, against 3.09 in the perfect film"}}, "end_over_the_start_eV": {"r²SCAN": -0.26, "HSE06": -0.33, "DD-PBE0": -0.33, "HISS": -0.25, "HSE06, relaxed": -0.34}, "barrier_eV": {"r²SCAN": 0.44, "HSE06": 0.46, "DD-PBE0": 0.47, "HISS": 0.59, "HSE06, relaxed": 0.46}, "barrier's_range_across_methods": {"eV": 0.15, "percent_of_their_mean": 31}, "zero-point_change_eV": -0.08, "rates": {"100 °C": {"prefactor_THz": 25.0, "log10_of_the_rate_per_second": {"r²SCAN": 7.5, "HSE06": 7.2, "DD-PBE0": 7.0, "HISS": 5.4, "HSE06, relaxed": 7.2}, "range_in_decades": 2.0, "H's_rate_over_D's": 3.7}, "250 °C": {"prefactor_THz": 8.8, "log10_of_the_rate_per_second": {"r²SCAN": 8.7, "HSE06": 8.5, "DD-PBE0": 8.4, "HISS": 7.3, "HSE06, relaxed": 8.5}, "range_in_decades": 1.5, "H's_rate_over_D's": 2.3}, "400 °C": {"prefactor_THz": 5.6, "log10_of_the_rate_per_second": {"r²SCAN": 9.5, "HSE06": 9.3, "DD-PBE0": 9.2, "HISS": 8.3, "HSE06, relaxed": 9.3}, "range_in_decades": 1.1, "H's_rate_over_D's": 1.9}}}, {"hop": "from H on metal to a hydroxyl", "saddles_on_the_way": 3, "H_moves_Å": [2.48], "film's_change": {"furthest_move": "Zn by 0.86 Å", "move_over_0.5_Å": "2 Zn and 1 O", "bonds_broken": "1 Ga–O and 1 Zn–O", "bonds_made": "1 In–O and 2 Zn–O"}, "saddle": {"its_unstable_mode_moves_most": "H", "hydrogen": [{"nearest_O_Å": 1.441, "next_O_Å": 2.54, "between_those_O_Å": 3.4, "nearest_O's_metals": "Ga at 1.91 Å (4 O), In at 2.25 Å (5 O), In at 2.29 Å (6 O)", "its_metals": "Zn at 1.80 Å (3 O), Ga at 1.97 Å (3 O)", "Bader_charge_e": 0.06}], "atoms_within_3.5_Å_of_the_moving_H_xyz": "H 0.00 0.00 0.00; O 1.20 0.80 0.06; Zn -1.61 0.78 -0.25; Ga -1.17 -1.56 0.21; Ga 1.99 -0.06 1.58; O 0.41 -2.51 -0.06; O -1.13 1.95 1.29; O 0.56 -0.46 2.64; O -1.20 1.47 -1.99; In 0.63 2.95 0.38; Ga 0.05 0.64 -3.04; O 0.40 -1.20 -3.10; In -1.15 0.85 3.12; In 2.92 1.18 -1.39; O -1.87 -2.53 -1.42", "imaginary_wavenumber_cm⁻¹": 1268}, "end": {"hydrogen_is": "a hydroxyl", "hydrogen": [{"nearest_O_Å": 0.981, "next_O_Å": 2.71, "between_those_O_Å": 3.43, "nearest_O's_metals": "Ga at 1.97 Å (4 O), In at 2.30 Å (6 O), In at 2.35 Å (5 O)", "Bader_charge_e": 0.56}], "trapped_electrons": {"of_the_highest_filled_level": "Ga with 3 O has 19% (and gains 0.66 e), Zn with 3 O has 16% (and gains 0.45 e)", "closest_of_those_metals": "Ga–Zn at 2.36 Å, against 3.09 in the perfect film"}}, "end_over_the_start_eV": {"r²SCAN": -0.05, "HSE06": 0.07, "DD-PBE0": 0.11, "HISS": 0.39, "HSE06, relaxed": 0.07}, "barrier_eV": {"r²SCAN": 0.71, "HSE06": 0.94, "DD-PBE0": 0.98, "HISS": 1.32, "HSE06, relaxed": 0.94}, "barrier's_range_across_methods": {"eV": 0.61, "percent_of_their_mean": 62}, "zero-point_change_eV": -0.16, "rates": {"100 °C": {"prefactor_THz": 3300.0, "log10_of_the_rate_per_second": {"r²SCAN": 5.9, "HSE06": 2.9, "DD-PBE0": 2.3, "HISS": -2.4, "HSE06, relaxed": 2.8}, "range_in_decades": 8.3, "H's_rate_over_D's": 4.8}, "250 °C": {"prefactor_THz": 630.0, "log10_of_the_rate_per_second": {"r²SCAN": 7.9, "HSE06": 5.8, "DD-PBE0": 5.4, "HISS": 2.0, "HSE06, relaxed": 5.7}, "range_in_decades": 5.9, "H's_rate_over_D's": 2.5}, "400 °C": {"prefactor_THz": 330.0, "log10_of_the_rate_per_second": {"r²SCAN": 9.2, "HSE06": 7.5, "DD-PBE0": 7.2, "HISS": 4.6, "HSE06, relaxed": 7.5}, "range_in_decades": 4.6, "H's_rate_over_D's": 2.0}}}]}], "note_on_the_runs": "A run of rough relaxations has up to four, with the time of all and the steps of the longest.", "run_times": ["rough r²SCAN relaxations of a search, in our DFT code, 18 runs (174 atoms): 212 to 532 s each on 8 vCPUs (AMD EPYC).", "rough r²SCAN bands, with their saddles and descents, in our DFT code, 49 runs (174 atoms): 99 to 2,452 s each on 8 vCPUs (AMD EPYC, Intel Xeon).", "r²SCAN saddle search and single point, in our DFT code, 3 runs (174 atoms): 230 to 363 s each on 8 vCPUs (AMD EPYC, Intel Xeon).", "single points in HSE06, DD-PBE0, HISS, with the search for lower states, in our DFT code, 6 runs (174 atoms): 43 to 52 s each on one H100.", "HSE06 saddle search and single point, in our DFT code, 3 runs (174 atoms): 31 to 40 s each on one H100.", "r²SCAN relaxation and single point, in our DFT code, 3 runs (174 atoms): 229 to 427 s each on 8 vCPUs (AMD EPYC, Intel Xeon).", "HSE06 relaxation and single point, in our DFT code, 3 runs (174 atoms): 24 to 25 s each on one H100.", "the whole cell's rough r²SCAN force constants, by finite differences, in our DFT code, 5 runs (174 atoms): 201 to 229 s each on one H100.", "single points in r²SCAN, HSE06, DD-PBE0, HISS, with the search for lower states, in our DFT code, 2 runs (174 atoms): 43 to 48 s each on one H100."]}